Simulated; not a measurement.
{"property": "local vibrational modes of a defect", "host": "β-Si₃N₄", "formula": "Si3N4", "defect": "B on a site of Si paired with C on a site of Si", "symbol": "B_Si–C_Si", "charge": "0", "space_group_of_the_host": "P6_3/m", "series": ["Local modes of C on a site of Si paired with another defect, in β-Si₃N₄", "Local modes of B_Si–C_Si in β-Si₃N₄, by charge", "Local modes of B_Si–C_Si(0) across hosts"], "method": "Every value is calculated by DFT, and not measured, in the plane-wave PAW program VASP 6.6.1, and is in the meta-GGA r²SCAN unless it's under another method's name. The cell has 84 sites, on the lattice of r²SCAN in our DFT code, with one mean-value k-point, a cutoff of 500 eV and the PAW files B_GW, C_GW_new, N_GW_new and Si. Each run began with a rough one in PBEsol. The form and spin that it starts from were the lowest at this charge in HSE06, in a search of many sites, shapes and spins in our DFT code, on an earlier build, in which this charge is stable for some Fermi levels. That leaves out states whose carrier spreads into the host's bands. Such a search misses a lower form in about 4% of cases. r²SCAN relaxed that start, and moved each light atom (C#1 and B#2) by ±0.02 Å along three axes. The other force constants began as the perfect supercell's in r²SCAN, with guessed springs for new bonds. Those that a local mode needs were then calculated, by further moves along it, until at least 95% of it lay along calculated moves. That analysis is by our own code. To compare methods, the screened hybrid HSE06 and the GGAs PBEsol and RPBE were each set to relax the defect in that cell, and to move it there along the highest of those modes, up to three (only the highest of a degenerate set), allowing for a small change in their shape. All keep that one lattice. Each method's own would change its values. There is no dispersion term, spin–orbit coupling, temperature or zero-point expansion of the lattice.", "lab_check": "For modes of heavier atoms, r²SCAN passed a check against 45 measured lines in semiconductors, with none in an oxide. It found no mode for one. Its harmonic values of the rest were 2.0% off on average and 9% at worst, and its changes between defects in one host were 8% off, with the right sign in 269 of the 270 that were over 3%. HSE06 was about 2% off, and PBEsol and RPBE 3 to 4% too low. Over both H and heavier atoms, 45 isotope shifts were 4.6% off. Most of the measured lines were read in abstracts, reviews and tables, and no mode in a gap of the host's bands was among them.", "known_error": "In 95 defects in oxides, nitrides and other crystals with wide gaps, a cell of about twice this size changed local modes by 0.5% on average and 2.6% at most, but for one that relaxed otherwise. A 2×2×2 k-mesh changed those of about 120 defects by 0.2% on average and 3% at most. Harder PAW files at 950 eV changed 115 defects' modes by 0.5% on average and 7% at most. Moving every atom changed three defects' by at most 0.2%. A mode near a band's edge can count as local in one cell and not in another, and one can be missed if it's weakly localised, above all in a gap, or if it lies mostly on a displaced neighbour. Under 1,000 cm⁻¹ HSE06's values, which come from its forces, are now and then rough. ", "definitions": "A local mode here lies outside the perfect crystal's phonon bands (over 1% above their top, or in a gap and 2.5% clear of them), and has at least 30% of its kinetic energy on the light atoms and their neighbours. The defect's other atoms may have modes of their own, which are given apart, and only where they were calculated and lie over 2% above the bands. The point group is that of the atoms within about 3 Å of the defect, to 0.05 Å. Modes that it makes degenerate are given as one, at their mean, since the cell's shape and its k-points can split them, and can lower the point group too. Wavenumbers are harmonic unless they're called anharmonic, and are for each element's commonest isotope. Whether a mode shows in infrared absorption or Raman scattering isn't calculated. A light atom's force constants and own wavenumbers are with every other atom held, along its three principal axes, and aren't lines of a spectrum. Its quartiles are those of the wavenumbers among which its kinetic energy along that axis is shared once all atoms move. Inside the host's bands these are rough, since they rest mostly on the perfect crystal's force constants, and are no sharp lines. A small v is a vacancy.", "notes": ["PBEsol has no value for a mode that may mix strongly with others in that method, or that it found unstable."], "structure_in_r²SCAN": {"shape": "One C lies 0.73 Å from a 4-fold site of Si, with 3 N at 1.34 to 1.44 Å. One B lies on a 4-fold site of Si, with 4 N at 1.56 to 1.85 Å. Those two atoms are 2.86 Å apart.", "point_group": "C1", "atoms_Å": {"C#1": "0.000 0.000 0.000", "B#2": "-1.620 -1.790 -1.525", "N#3": "-0.780 -1.092 -0.033", "N#4": "0.395 0.627 -1.211", "N#5": "0.389 0.615 1.247", "N#6": "-0.813 -1.350 -2.780", "N#7": "-1.730 -3.351 -1.407", "N#8": "-3.059 -1.130 -1.453", "N#9": "-0.719 -1.293 -5.761", "Si#10": "-0.404 -4.469 -1.434", "N#11": "0.667 0.720 -7.220", "N#12": "2.156 -1.402 0.031"}, "largest_force_left_eV/Å": 0.008}, "electrons_in_r²SCAN": {"net_spin_μB": 1, "moments_in_the_atoms'_spheres_μB": {"N#12": 0.55}, "least_gap_within_one_spin_at_the_k_point_eV": 1.35, "energies_of_other_net_spins_above_it_unrelaxed_eV": {"3 μB": 3.84}}, "top_of_the_host's_phonon_bands_in_r²SCAN": "1121 cm⁻¹, from the force constants of a perfect cell of 168 sites. Those lack the long-range field of the longest longitudinal optical waves, which may lie higher, or in a gap. Without that field a gap among the optical bands can also close, and a mode in it then isn't listed.", "local_modes": [{"r²SCAN_wavenumber_cm⁻¹": 1353, "degeneracy": 1, "lies": "21% above the host's phonon bands", "motion": "It mainly stretches N#3–C#1.", "shares_of_its_kinetic_energy": {"C#1": 0.6, "N#3": 0.31}, "moves_for_a_longest_of_1": {"C#1": "0.52 0.85 -0.09", "B#2": "-0.03 -0.01 -0.15", "N#3": "-0.41 -0.53 0.06", "N#4": "-0.04 -0.13 0.01", "N#5": "-0.03 -0.12 0.04", "N#6": "-0.03 -0.03 0.04", "N#7": "0.02 0.06 0.02", "N#8": "0.06 -0.02 0.06"}, "changes_of_bonds_with_those_moves": {"C#1–N#3": 1.65, "C#1–N#4": -0.68, "C#1–N#5": -0.45, "B#2–N#6": -0.17, "B#2–N#3": -0.19}, "direction_of_C#1's_move": "85° from the c axis", "isotopes_in_r²SCAN": [{"change": "¹³C in place of ¹²C at C#1", "wavenumber_cm⁻¹": 1322, "shift_cm⁻¹": -31.3}, {"change": "¹⁵N in place of ¹⁴N at N#3", "wavenumber_cm⁻¹": 1340, "shift_cm⁻¹": -13.6}], "by_method_cm⁻¹": {"r²SCAN": 1353, "HSE06": 1379, "PBEsol": 1327, "RPBE": 1327}, "methods'_range_as_%_of_their_mean": 3.9}, {"r²SCAN_wavenumber_cm⁻¹": 1145, "degeneracy": 1, "lies": "2% above the host's phonon bands, but so near them that the longest longitudinal optical waves, which the cell lacks, may reach it", "shares_of_its_kinetic_energy": {"C#1": 0.5, "N#4": 0.13, "N#3": 0.05, "N#5": 0.04, "N#6": 0.03}, "moves_for_a_longest_of_1": {"C#1": "0.03 0.05 1.00", "B#2": "-0.11 -0.05 0.08", "N#3": "-0.07 -0.10 -0.27", "N#4": "0.08 0.05 -0.46", "N#5": "-0.04 0.01 -0.27", "N#6": "0.16 0.13 0.06", "N#8": "0.05 -0.02 0.01", "N#9": "0.05 0.04 0.04"}, "changes_of_bonds_with_those_moves": {"C#1–N#3": 0.2, "C#1–N#4": 1.26, "C#1–N#5": -1.13, "B#2–N#6": 0.2, "B#2–N#8": -0.13, "B#2–N#3": -0.28}, "direction_of_C#1's_move": "3° from the c axis", "isotopes_in_r²SCAN": [{"change": "¹³C in place of ¹²C at C#1", "no_value": "It then mixes with other modes, or no longer counts as local."}, {"change": "¹⁵N in place of ¹⁴N at N#4", "wavenumber_cm⁻¹": 1140, "shift_cm⁻¹": -4.5}], "by_method_cm⁻¹": {"r²SCAN": 1145, "HSE06": 1178, "PBEsol": 1162, "RPBE": 1152}, "methods'_range_as_%_of_their_mean": 2.9}, {"r²SCAN_wavenumber_cm⁻¹": 825, "degeneracy": 1, "lies": "in the gap between the host's phonon bands, from 735 to 854 cm⁻¹", "shares_of_its_kinetic_energy": {"N#7": 0.21, "N#8": 0.12, "N#11": 0.12, "B#2": 0.11, "N#9": 0.06, "Si#10": 0.02}, "moves_for_a_longest_of_1": {"C#1": "0.01 0.05 0.05", "B#2": "-0.42 0.68 -0.03", "N#4": "0.00 -0.10 0.00", "N#5": "0.00 0.07 -0.03", "N#6": "-0.04 -0.03 -0.26", "N#7": "-0.13 -0.99 0.06", "N#8": "0.67 -0.34 0.05", "N#9": "0.00 -0.02 0.55", "Si#10": "-0.05 0.23 -0.01", "N#11": "0.12 -0.50 -0.55"}, "changes_of_bonds_with_those_moves": {"B#2–N#6": 0.18, "B#2–N#7": 1.65, "B#2–N#8": -1.4}, "isotopes_in_r²SCAN": [{"change": "¹⁰B in place of ¹¹B at B#2", "wavenumber_cm⁻¹": 829, "shift_cm⁻¹": 3.9}], "by_method_cm⁻¹": {"r²SCAN": 825, "HSE06": 831, "RPBE": 827}, "methods'_range_as_%_of_their_mean": 0.8}, {"r²SCAN_wavenumber_cm⁻¹": 773, "degeneracy": 1, "lies": "in the gap between the host's phonon bands, from 735 to 854 cm⁻¹, but so near them that the longest longitudinal optical waves, which the cell lacks, may reach it", "shares_of_its_kinetic_energy": {"N#4": 0.17, "B#2": 0.13, "N#5": 0.08, "N#6": 0.07, "N#3": 0.06, "N#7": 0.06, "Si#10": 0.04, "C#1": 0.03, "N#8": 0.02}, "moves_for_a_longest_of_1": {"C#1": "-0.44 -0.02 0.06", "B#2": "0.14 0.91 -0.30", "N#3": "-0.03 -0.26 0.54", "N#4": "0.19 -0.98 0.01", "N#5": "0.06 0.38 -0.55", "N#6": "0.35 0.03 -0.54", "N#7": "0.15 0.54 0.11", "N#8": "-0.12 -0.22 -0.23", "N#9": "0.07 -0.03 0.07", "Si#10": "0.21 -0.24 0.00", "N#11": "0.04 0.02 -0.08", "N#12": "-0.14 0.08 -0.01"}, "changes_of_bonds_with_those_moves": {"C#1–N#4": -0.22, "C#1–N#5": -0.22, "B#2–N#7": 0.41, "B#2–N#8": -0.24, "B#2–N#3": 0.16}, "isotopes_in_r²SCAN": [{"change": "¹³C in place of ¹²C at C#1", "wavenumber_cm⁻¹": 772, "shift_cm⁻¹": -0.8}, {"change": "¹⁰B in place of ¹¹B at B#2", "wavenumber_cm⁻¹": 778, "shift_cm⁻¹": 4.9}, {"change": "¹⁵N in place of ¹⁴N at N#4", "wavenumber_cm⁻¹": 769, "shift_cm⁻¹": -4.2}]}, {"r²SCAN_wavenumber_cm⁻¹": 754, "degeneracy": 1, "lies": "in the gap between the host's phonon bands, from 735 to 854 cm⁻¹, but so near them that the longest longitudinal optical waves, which the cell lacks, may reach it", "shares_of_its_kinetic_energy": {"B#2": 0.26, "N#4": 0.09, "N#3": 0.08, "Si#10": 0.06, "N#6": 0.03, "N#5": 0.03, "N#7": 0.02, "N#8": 0.02}, "moves_for_a_longest_of_1": {"C#1": "0.13 -0.17 -0.04", "B#2": "0.79 -0.61 -0.11", "N#3": "-0.28 0.16 0.38", "N#4": "-0.04 -0.47 -0.23", "N#5": "-0.14 0.18 -0.18", "N#6": "-0.08 0.25 -0.15", "N#7": "0.25 -0.09 0.03", "N#8": "0.25 -0.04 -0.03", "N#9": "-0.02 0.02 0.04", "Si#10": "-0.24 0.20 -0.01", "N#11": "-0.06 0.01 -0.05", "N#12": "0.15 -0.12 -0.02"}, "changes_of_bonds_with_those_moves": {"B#2–N#6": -0.18, "B#2–N#7": -0.46, "B#2–N#8": 0.73, "B#2–N#3": 0.2}, "direction_of_B#2's_move": "83° from the c axis", "isotopes_in_r²SCAN": [{"change": "¹⁰B in place of ¹¹B at B#2", "wavenumber_cm⁻¹": 764, "shift_cm⁻¹": 9.7}]}], "light_atoms_in_r²SCAN": [{"atom": "C#1", "neighbours_Å": {"N#3": 1.343, "N#4": 1.419, "N#5": 1.444}, "principal_axes": [{"axis": "0.51 0.85 -0.13", "force_constant_eV/Å²": 56.6, "own_wavenumber_cm⁻¹": 1132, "quartiles_cm⁻¹": [670, 1350, 1350]}, {"axis": "-0.07 -0.11 -0.99", "force_constant_eV/Å²": 40.7, "own_wavenumber_cm⁻¹": 961, "quartiles_cm⁻¹": [670, 1140, 1140]}, {"axis": "0.86 -0.52 0.00", "force_constant_eV/Å²": 17.4, "own_wavenumber_cm⁻¹": 629, "quartiles_cm⁻¹": [470, 670, 710]}]}, {"atom": "B#2", "neighbours_Å": {"N#6": 1.556, "N#7": 1.569, "N#8": 1.584, "N#3": 1.849}, "principal_axes": [{"axis": "0.55 0.44 -0.71", "force_constant_eV/Å²": 26.0, "own_wavenumber_cm⁻¹": 802, "quartiles_cm⁻¹": [730, 840, 890]}, {"axis": "0.65 -0.76 0.03", "force_constant_eV/Å²": 21.5, "own_wavenumber_cm⁻¹": 728, "quartiles_cm⁻¹": [620, 750, 820]}, {"axis": "0.53 0.48 0.71", "force_constant_eV/Å²": 11.9, "own_wavenumber_cm⁻¹": 543, "quartiles_cm⁻¹": [320, 490, 610]}]}], "bonds_by_method_Å": {"C#1–N#3": {"r²SCAN": 1.343, "HSE06": 1.341, "PBEsol": 1.356, "RPBE": 1.356}, "mean from B#2 to N#6, N#7 and N#8": {"r²SCAN": 1.57, "HSE06": 1.573, "PBEsol": 1.574, "RPBE": 1.574}}, "host_crystal": {"primitive_cell_Å": ["0.0000 0.0000 -2.9061", "3.8027 -6.5865 0.0000", "-7.6055 0.0000 0.0000"], "supercell_matrices": {"84 sites": [[2, 1, 0], [2, -1, -1], [-2, 0, -1]]}}, "run_times": ["r²SCAN relaxation, force constants and local modes, in VASP, in the small cell (84 atoms): 4,531 s on 16 vCPUs (Intel Xeon).", "HSE06 relaxation and displacements, in VASP, in the small cell (84 atoms): 2,419 s on 32 vCPUs (AMD EPYC).", "PBEsol relaxation and displacements, in VASP, in the small cell (84 atoms): 798 s on 16 vCPUs (AMD EPYC).", "RPBE relaxation and displacements, in VASP, in the small cell (84 atoms): 622 s on 16 vCPUs (Intel Xeon).", "r²SCAN single point at another spin, in VASP, in the small cell (84 atoms): 134 s on 16 vCPUs (AMD EPYC)."]}